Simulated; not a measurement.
{"subject": "A substitution in water: the Si–O bond of Si(CH₃)(OH)₂–OH, attacked in water by water, helped by H₃PO₄, with 3 further water molecules", "context": "The cluster is a free molecule that stands for one site of a low-k organosilicate, with no lattice to hold it. The etchant is met in hot phosphoric acid. Clusters and etchants are crossed systematically, so this needn't be a workable etch, and one step's rate isn't a film's etch rate.", "cluster_smiles": "C[Si:1](O)(O)[OH:2]", "etchant_smiles": "[OH2:3].OP(O)(O)=O", "numbered_atoms": "1 is the centre, 2 leaves it, and 3 or an atom like it attacks. Protons on N, O, S and halogens are free to move, so the names are of the starting forms.", "total_charge": 0, "method": {"search": "A learned potential (OrbMol-v2), with a correction for the solvent that we fitted to DFT, searched at random for the complexes, intermediates and saddles, with protons passing directly or by way of the other molecules. It kept only paths on which the named etchant breaks the named bond, though a water may bind the centre too, and which leave the cluster's other bonds whole. So an attack by another of the molecules, on another bond or on a capping group may be faster. Most of that search ran on a quicker network that we taught to copy the potential, which then refined the lowest. All structures are closed shells, so no path by way of radicals, or of the solid's own electrons and holes, was searched.", "structures_and_vibrations": "B3LYP-D4 in PySCF, in a C-PCM continuum of water with SMD's radii (but at least 2 Å for metals), then converged the lowest candidates, followed each saddle downhill to both its ends by relaxations in short steps, and gave the vibrations, by differences of its forces. Its basis is def2-SVP on H to F, and def2-TZVP on heavier atoms without the main groups' f functions, with diffuse functions on N, chalcogens and halogens. Every structure, vibration and energy here is from DFT or beyond. ", "energies": "Final energies are single points by PySCF, in the def2-TZVPD basis with density fitting, in SMD's continuum of water at 25 °C, with SMD18's radii for Br and I and at least 2 Å for each metal. Elements past Kr have def2's scalar-relativistic core potentials, and there is no other relativity, no spin–orbit coupling and no counterpoise correction. The second continuum is C-PCM, with 1.2 times the van der Waals radii (1.32 Å for H, and at least 2.4 Å for metals) and no surface tensions. The values in a vacuum are on the same structures. There most ions with two or more negative charges don't bind their last electrons, which only the basis holds in.", "charges_and_bond_orders": "Charges, Wiberg's bond orders (both in intrinsic atomic orbitals) and frontier levels are ωB97M-V's in SMD. Atoms are numbered by their lines in that point's own structure, and angles are in degrees.", "free_energies": "A free energy adds to each method's energy the zero-point and thermal terms of a rigid rotor and harmonic oscillator, with Grimme's free-rotor entropy for soft modes, at 1 mol/L. Each state is the lowest arrangement that was found for it, with no symmetry number or entropy of conformers, so values are for one bond. Changes of conformer and of hydrogen bonds, the moves of protons away from an intermediate's centre or within the reactants' and products' complexes, and a metal's uptake of water are all taken to be fast.", "barriers_and_rates": "The barrier is the largest rise in free energy along the path, from the separate reactants, their complex, or any intermediate that is reached before that rise's top. B3LYP-D4, with estimated thermal terms, judges which minima off the path are so reached. But where such a minimum seemed deep enough to raise the barrier, and its way in lay within about 30 kJ/mol of that top, ωB97M-V at 25 °C settles it for all methods. Every method's barrier is along the path that is lowest by ωB97M-V, which needn't be its own lowest. Rates are Eyring's, with no tunnelling or recrossing. The continuum is that of pure water at 25 °C at every temperature, which is a rough stand-in for a hot or concentrated bath, and its own entropy is counted in the energy. Bringing molecules together costs a gas's entropy here, so a barrier from the separate reactants probably grows too fast with temperature, by roughly 15 kJ/mol in 100 K, and these rates give no reliable activation energy."}, "known_errors": "These calculations missed their check against measurements, in every method. On 31 measured rates of molecules in water, ωB97M-V's barriers are 13 kJ/mol (17%) off on average, which is over a hundredfold in rate. It orders 49 of 53 clearly different pairs of molecules' rates rightly, but its differences are about as far off as the measured ones are large. Against 19 etch rates of Si, Ge and their compounds, each taken as one site's barrier, it's 27 kJ/mol (30%) off, and orders only 16 of 21 clear pairs rightly, so it doesn't predict selectivities. Its 22 activation energies are 30 kJ/mol (51%) too low on average. No molecule tested an oxidation, fluoride's attack on Si, or any bond of Si or Ge but Si–O, and nothing tested HfO₂, ZrO₂, a low-k film or any III–V compound but AlN. For Si–O bonds, ωB97M-V's barriers are 13 kJ/mol (19%) too high on average for four methylsiloxanes with H₃O⁺ and OH⁻, but 30 (30%) too low against six etch rates of silica. Water's own path also runs in such a bath, so a barrier above water's doesn't mean that this etchant slows the step. In our own tests, three new searches in place of the one, with an earlier and less thorough way of following them up, moved 102 barriers by 4 kJ/mol (6%) on average, 13 of them by over 10, and by at most 26. Converging and vibrating the structures again in a triple-zeta basis on every atom moved 21 smaller cases' barriers by 1.2 kJ/mol (1.4%) on average, and by at most 4. The forces leave out the grid's response. Adding it, on a finer grid, moved 34 structures' free energies by 0.3 kJ/mol on average (0.4% of a typical barrier), and by at most 3.", "separate_reactants": {"about": "The zero of every level is the cluster alone at 1 mol/L, and the etchant together with its waters at 1 mol/L, each in the continuum.", "cluster": {"centre": "Si2", "centre's_charge": 1.86, "centre's_neighbours": [{"atoms": "Si2–O5", "group": "OH, which leaves", "length_ang": 1.651, "bond_order": 0.75, "charge": -0.92, "hydrogen_bonds_accepted": 0}, {"atoms": "Si2–C1", "group": "CH₃", "length_ang": 1.842, "bond_order": 0.79, "charge": -0.95, "angle_from_the_leaving_atom": 106}, {"atoms": "Si2–O3", "group": "OH", "length_ang": 1.65, "bond_order": 0.74, "charge": -0.92, "hydrogen_bonds_accepted": 0, "angle_from_the_leaving_atom": 111}, {"atoms": "Si2–O4", "group": "OH", "length_ang": 1.65, "bond_order": 0.74, "charge": -0.92, "hydrogen_bonds_accepted": 0, "angle_from_the_leaving_atom": 111}], "highest_filled_eV": -11.13, "lowest_empty_eV": 0.699}, "etchant_with_its_waters": {"molecules": "H₃PO₄ + 4 H₂O", "highest_filled_eV": -11.133}}, "mechanism": "associative: the centre takes a new group, and the bond breaks afterwards", "lowest_path_found": [{"point": "the reactants' complex", "molecules": "SiCH₆O₃ + H₃PO₄ + 4 H₂O", "free_energy_at_25_C_kJ_per_mol": {"ωB97M-V": 17.7, "PBE0-D3(BJ)": 11.9, "r²SCAN-D4": 9.8, "LC-ωPBE-D3(BJ)": 19.6, "ωB97M-V in C-PCM": 16.7}, "energy_without_thermal_terms_by_ωB97M-V_kJ_per_mol": -50.1, "centre": "Si2", "centre's_charge": 1.85, "centre's_neighbours": [{"atoms": "Si2–O5", "group": "OH, which leaves", "length_ang": 1.666, "bond_order": 0.7, "charge": -0.88, "hydrogen_bonds_accepted": 1}, {"atoms": "Si2–C1", "group": "CH₃", "length_ang": 1.841, "bond_order": 0.81, "charge": -0.94, "angle_from_the_leaving_atom": 110}, {"atoms": "Si2–O3", "group": "OH", "length_ang": 1.629, "bond_order": 0.8, "charge": -0.94, "hydrogen_bonds_accepted": 0, "angle_from_the_leaving_atom": 107}, {"atoms": "Si2–O4", "group": "OH", "length_ang": 1.658, "bond_order": 0.71, "charge": -0.89, "hydrogen_bonds_accepted": 1, "angle_from_the_leaving_atom": 105}]}, {"point": "saddle 1", "what": "Between the two ends of its descents, Si2–O12 forms, H22 moves from O6 to O5 and H25 moves from O10 to O6.", "unstable_mode_per_cm": "337i", "that_mode_mostly_changes": ["O6–H22", "O5–H22"], "free_energy_at_25_C_kJ_per_mol": {"ωB97M-V": 75.6, "PBE0-D3(BJ)": 73.4, "r²SCAN-D4": 65.8, "LC-ωPBE-D3(BJ)": 76.0, "ωB97M-V in C-PCM": 80.1}, "energy_without_thermal_terms_by_ωB97M-V_kJ_per_mol": 14.5, "note": "By ωB97M-V, with the thermal terms, it lies under a neighbouring minimum, and so is no barrier from that side.", "centre": "Si2", "centre's_charge": 1.8, "centre's_neighbours": [{"atoms": "Si2–O5", "group": "OH₂, which leaves", "length_ang": 1.782, "bond_order": 0.51, "charge": -0.75, "hydrogen_bonds_accepted": 0}, {"atoms": "Si2–C1", "group": "CH₃", "length_ang": 1.85, "bond_order": 0.82, "charge": -0.92, "angle_from_the_leaving_atom": 100}, {"atoms": "Si2–O3", "group": "OH", "length_ang": 1.629, "bond_order": 0.81, "charge": -0.92, "hydrogen_bonds_accepted": 0, "angle_from_the_leaving_atom": 92}, {"atoms": "Si2–O4", "group": "OH", "length_ang": 1.671, "bond_order": 0.7, "charge": -0.86, "hydrogen_bonds_accepted": 1, "angle_from_the_leaving_atom": 94}, {"atoms": "Si2–O12", "group": "OH₂", "length_ang": 2.247, "bond_order": 0.23, "charge": -0.74, "hydrogen_bonds_accepted": 0, "angle_from_the_leaving_atom": 175}], "other_changing_bonds": [{"atoms": "O5–H22", "length_ang": 1.15, "bond_order": 0.47}, {"atoms": "O6–H22", "length_ang": 1.273, "bond_order": 0.36}, {"atoms": "O10–H25", "length_ang": 1.558, "bond_order": 0.17}]}, {"point": "intermediate 1", "what": "an adduct", "molecules": "SiCH₉O₄⁺ + H₂PO₄⁻ + 3 H₂O", "free_energy_at_25_C_kJ_per_mol": {"ωB97M-V": 78.3, "PBE0-D3(BJ)": 79.1, "r²SCAN-D4": 73.7, "LC-ωPBE-D3(BJ)": 80.7, "ωB97M-V in C-PCM": 83.0}, "energy_without_thermal_terms_by_ωB97M-V_kJ_per_mol": 4.8, "centre": "Si2", "centre's_charge": 1.78, "centre's_neighbours": [{"atoms": "Si2–O5", "group": "OH₂, which leaves", "length_ang": 1.956, "bond_order": 0.36, "charge": -0.69, "hydrogen_bonds_accepted": 0}, {"atoms": "Si2–C1", "group": "CH₃", "length_ang": 1.854, "bond_order": 0.82, "charge": -0.92, "angle_from_the_leaving_atom": 90}, {"atoms": "Si2–O3", "group": "OH", "length_ang": 1.656, "bond_order": 0.74, "charge": -0.9, "hydrogen_bonds_accepted": 1, "angle_from_the_leaving_atom": 89}, {"atoms": "Si2–O4", "group": "OH", "length_ang": 1.637, "bond_order": 0.78, "charge": -0.94, "hydrogen_bonds_accepted": 0, "angle_from_the_leaving_atom": 86}, {"atoms": "Si2–O6", "group": "OH₂", "length_ang": 1.947, "bond_order": 0.39, "charge": -0.7, "hydrogen_bonds_accepted": 0, "angle_from_the_leaving_atom": 176}]}, {"point": "saddle 2", "what": "Between the two ends of its descents, Si2–O5 breaks, H26 moves from O12 to O13 and H29 moves from O13 to O11.", "unstable_mode_per_cm": "296i", "that_mode_mostly_changes": ["O12–H26", "O13–H26"], "free_energy_at_25_C_kJ_per_mol": {"ωB97M-V": 83.2, "PBE0-D3(BJ)": 78.9, "r²SCAN-D4": 71.4, "LC-ωPBE-D3(BJ)": 81.3}, "energy_without_thermal_terms_by_ωB97M-V_kJ_per_mol": 17.5, "centre": "Si2", "centre's_charge": 1.78, "centre's_neighbours": [{"atoms": "Si2–O5", "group": "OH₂, which leaves", "length_ang": 2.033, "bond_order": 0.32, "charge": -0.71, "hydrogen_bonds_accepted": 0}, {"atoms": "Si2–C1", "group": "CH₃", "length_ang": 1.859, "bond_order": 0.81, "charge": -0.92, "angle_from_the_leaving_atom": 87}, {"atoms": "Si2–O3", "group": "OH", "length_ang": 1.647, "bond_order": 0.77, "charge": -0.93, "hydrogen_bonds_accepted": 0, "angle_from_the_leaving_atom": 83}, {"atoms": "Si2–O4", "group": "OH", "length_ang": 1.691, "bond_order": 0.67, "charge": -0.87, "hydrogen_bonds_accepted": 1, "angle_from_the_leaving_atom": 84}, {"atoms": "Si2–O12", "group": "OH", "length_ang": 1.796, "bond_order": 0.52, "charge": -0.81, "hydrogen_bonds_accepted": 1, "angle_from_the_leaving_atom": 173}], "other_changing_bonds": [{"atoms": "O11–H29", "length_ang": 1.502, "bond_order": 0.19}, {"atoms": "O12–H26", "length_ang": 1.284, "bond_order": 0.35}, {"atoms": "O13–H26", "length_ang": 1.141, "bond_order": 0.48}, {"atoms": "O13–H29", "length_ang": 1.033, "bond_order": 0.64}]}, {"point": "the products' complex", "molecules": "SiCH₆O₃ + H₂PO₄⁻ + H₃O⁺ + 3 H₂O", "free_energy_at_25_C_kJ_per_mol": {"ωB97M-V": 24.0, "PBE0-D3(BJ)": 12.2, "r²SCAN-D4": 10.4, "LC-ωPBE-D3(BJ)": 21.1, "ωB97M-V in C-PCM": 23.9}, "energy_without_thermal_terms_by_ωB97M-V_kJ_per_mol": -43.8, "centre": "Si2", "centre's_charge": 1.84, "centre's_neighbours": [{"atoms": "Si2–O5", "group": "OH₃, which leaves", "length_ang": 4.591, "bond_order": 0, "charge": -0.61, "hydrogen_bonds_accepted": 0}, {"atoms": "Si2–C1", "group": "CH₃", "length_ang": 1.838, "bond_order": 0.82, "charge": -0.94}, {"atoms": "Si2–O3", "group": "OH", "length_ang": 1.636, "bond_order": 0.78, "charge": -0.93, "hydrogen_bonds_accepted": 0}, {"atoms": "Si2–O4", "group": "OH", "length_ang": 1.674, "bond_order": 0.69, "charge": -0.87, "hydrogen_bonds_accepted": 1}, {"atoms": "Si2–O12", "group": "OH", "length_ang": 1.648, "bond_order": 0.74, "charge": -0.91, "hydrogen_bonds_accepted": 1}]}], "barrier": {"at_25_C_kJ_per_mol": {"ωB97M-V": 83.2, "PBE0-D3(BJ)": 79.1, "r²SCAN-D4": 73.7, "LC-ωPBE-D3(BJ)": 81.3}, "range_over_the_methods_kJ_per_mol": 16.0, "that_range_as_percent_of_ωB97M-V's_barrier": 19, "by_ωB97M-V_it_runs": "from the separate reactants to saddle 2", "its_parts_by_ωB97M-V_kJ_per_mol": {"energy_in_a_vacuum": 17.2, "the_continuum": 0.4, "zero_point_energy": 7.6, "thermal_enthalpy": -4.4, "minus_T_times_entropy": 62.5}, "the_same_rise_by_the_structures'_B3LYP-D4_kJ_per_mol": 79.1}, "rates": [{"celsius": 25, "barrier_by_ωB97M-V_kJ_per_mol": 83.2, "log10_of_the_rate_per_second_with_1_mol_per_L_of_etchant": {"ωB97M-V": -1.8, "PBE0-D3(BJ)": -1.1, "r²SCAN-D4": -0.1, "LC-ωPBE-D3(BJ)": -1.4, "ωB97M-V in C-PCM": -2.9}, "log10_of_the_dilute_rate_constant_from_the_separate_reactants_by_ωB97M-V_L_per_mol_s": -1.8}, {"celsius": 80, "barrier_by_ωB97M-V_kJ_per_mol": 95.1, "log10_of_the_rate_per_second_with_1_mol_per_L_of_etchant": {"ωB97M-V": -1.2, "PBE0-D3(BJ)": -0.6, "r²SCAN-D4": 0.3, "LC-ωPBE-D3(BJ)": -0.9, "ωB97M-V in C-PCM": -2.2}}, {"celsius": 160, "barrier_by_ωB97M-V_kJ_per_mol": 112.7, "log10_of_the_rate_per_second_with_1_mol_per_L_of_etchant": {"ωB97M-V": -0.6, "PBE0-D3(BJ)": -0.1, "r²SCAN-D4": 0.8, "LC-ωPBE-D3(BJ)": -0.4, "ωB97M-V in C-PCM": -1.4}}], "another_path": {"mechanism": "direct: no adduct of the new group was found to lie on the path", "points": ["the reactants' complex", {"point": "saddle 3", "what": "Between the two ends of its descents, Si2–O12 forms, Si2–O5 breaks, H21 moves from O10 to O6, H22 moves from O6 to O5, H26 moves from O12 to O14 and H30 moves from O14 to O11.", "unstable_mode_per_cm": "61i", "that_mode_mostly_changes": ["Si2–O5", "O12–H26", "O11–H30"], "free_energy_at_25_C_kJ_per_mol": {"ωB97M-V": 87.5, "PBE0-D3(BJ)": 84.3, "r²SCAN-D4": 79.3, "LC-ωPBE-D3(BJ)": 86.1, "ωB97M-V in C-PCM": 90.3}, "energy_without_thermal_terms_by_ωB97M-V_kJ_per_mol": 26.1, "centre": "Si2", "centre's_charge": 1.78, "centre's_neighbours": [{"atoms": "Si2–O5", "group": "OH₂, which leaves", "length_ang": 2.103, "bond_order": 0.29, "charge": -0.74, "hydrogen_bonds_accepted": 0}, {"atoms": "Si2–C1", "group": "CH₃", "length_ang": 1.858, "bond_order": 0.82, "charge": -0.91, "angle_from_the_leaving_atom": 85}, {"atoms": "Si2–O3", "group": "OH", "length_ang": 1.65, "bond_order": 0.76, "charge": -0.94, "hydrogen_bonds_accepted": 0, "angle_from_the_leaving_atom": 86}, {"atoms": "Si2–O4", "group": "OH", "length_ang": 1.689, "bond_order": 0.68, "charge": -0.86, "hydrogen_bonds_accepted": 1, "angle_from_the_leaving_atom": 82}, {"atoms": "Si2–O12", "group": "OH", "length_ang": 1.781, "bond_order": 0.54, "charge": -0.84, "hydrogen_bonds_accepted": 1, "angle_from_the_leaving_atom": 173}], "other_changing_bonds": [{"atoms": "O11–H30", "length_ang": 1.434, "bond_order": 0.24}, {"atoms": "O12–H26", "length_ang": 1.389, "bond_order": 0.28}, {"atoms": "O14–H26", "length_ang": 1.084, "bond_order": 0.56}, {"atoms": "O14–H30", "length_ang": 1.058, "bond_order": 0.59}]}, "the products' complex"], "barrier_at_25_C_kJ_per_mol": {"ωB97M-V": 87.5, "PBE0-D3(BJ)": 84.3, "r²SCAN-D4": 79.3, "LC-ωPBE-D3(BJ)": 86.1, "ωB97M-V in C-PCM": 90.3}}, "other_saddles_or_held_points": {"about": "These are the structures' own B3LYP-D4 energies, with no thermal terms, above the reactants' complex. None is on the paths above.", "list": [{"between": ["the reactants' complex", "an adduct"], "is_a_saddle": true, "energy_kJ_per_mol": 62.6, "changing_bonds_ang": ["Si–O 2.27"]}, {"between": ["the products' complex", "an adduct"], "is_a_saddle": true, "energy_kJ_per_mol": 68.6, "changing_bonds_ang": ["Si–O 2.26"]}, {"between": ["the reactants' complex", "an adduct"], "is_a_saddle": true, "energy_kJ_per_mol": 87.6, "changing_bonds_ang": ["O–H 1.03", "O–H 1.53", "O–H 1.27", "O–H 1.15"]}]}, "starts_in_the_search": 9503, "series": ["Si–OH, with OH or CH₃ on the centre, in which what changes is the number of CH₃ groups on the centre", "Si(CH₃)(OH)₂–OH with each etchant"], "structures_ang": {"the separate cluster": ["C -1.303 -0.130 0.599", "Si 0.368 -0.042 -0.171", "O 1.531 -0.867 0.659", "O 0.465 -0.794 -1.636", "O 0.737 1.563 -0.290", "H -1.301 0.343 1.595", "H -1.620 -1.178 0.714", "H -2.048 0.391 -0.025", "H 1.711 -0.606 1.575", "H -0.128 -0.497 -2.342", "H 1.587 1.818 -0.679"], "the reactants' complex": ["C 2.215 -0.936 3.208", "Si 0.947 -0.464 1.959", "O -0.166 0.544 2.592", "O 1.633 0.211 0.609", "O 0.134 -1.813 1.418", "O -1.993 -1.638 -0.279", "O -0.838 0.016 -3.596", "P -0.278 0.656 -2.281", "O 0.756 -0.411 -1.761", "O -1.447 0.717 -1.218", "O 0.273 2.014 -2.508", "O 1.463 2.796 -0.115", "O -1.882 -2.294 -3.007", "O -1.088 2.477 0.990", "H 1.740 -1.361 4.106", "H 2.805 -0.056 3.510", "H 2.906 -1.689 2.795", "H -0.560 1.263 2.022", "H 1.673 1.197 0.479", "H 0.638 -2.627 1.261", "H -2.816 -1.749 0.222", "H -1.253 -1.778 0.365", "H -1.271 -0.896 -3.450", "H 1.127 -0.222 -0.838", "H -1.730 -0.182 -0.837", "H 2.196 3.428 -0.162", "H 1.152 2.653 -1.040", "H -2.784 -2.422 -3.341", "H -1.975 -2.208 -2.031", "H -0.214 2.828 0.715", "H -1.360 1.944 0.215"], "saddle 1": ["C 1.799 -1.596 2.537", "Si 0.665 -0.960 1.221", "O -0.427 0.208 1.530", "O 1.068 -1.262 -0.373", "O -0.598 -2.217 1.260", "O -2.666 -1.881 0.043", "O -2.025 0.942 -3.656", "P -1.427 0.692 -2.189", "O -0.506 -0.588 -2.437", "O -2.531 0.360 -1.221", "O -0.590 1.904 -1.874", "O 2.201 0.663 0.989", "O -0.370 2.756 0.690", "O 2.072 1.777 -1.424", "H 1.382 -2.485 3.033", "H 1.969 -0.821 3.300", "H 2.777 -1.861 2.107", "H -0.298 1.157 1.269", "H 1.923 -0.929 -0.684", "H -0.316 -3.141 1.163", "H -3.405 -1.807 0.668", "H -1.584 -2.059 0.690", "H -2.700 0.296 -3.925", "H 0.046 -0.864 -1.655", "H -2.623 -0.996 -0.460", "H 2.156 1.181 0.133", "H 2.208 1.316 1.705", "H -0.524 2.524 -0.261", "H -1.191 3.177 0.986", "H 1.109 1.832 -1.654", "H 2.405 2.683 -1.507"], "intermediate 1": ["C 0.774 0.184 -3.296", "Si 0.183 0.022 -1.547", "O -0.030 1.387 -0.633", "O -0.287 -1.419 -0.928", "O -1.667 0.199 -2.158", "O 1.990 -0.259 -0.880", "O 0.022 -0.281 3.080", "P 1.109 -1.191 2.366", "O 0.458 -2.228 1.495", "O 1.863 -1.853 3.615", "O 2.157 -0.341 1.677", "O -3.387 -0.557 -0.271", "O 1.849 2.290 1.085", "O -1.714 0.866 1.509", "H 0.236 0.995 -3.810", "H 1.853 0.384 -3.367", "H 0.564 -0.750 -3.842", "H 0.716 1.744 -0.081", "H 0.056 -1.743 -0.052", "H -2.358 -0.064 -1.478", "H 2.669 0.356 -1.203", "H 2.110 -0.326 0.137", "H -0.676 0.122 2.460", "H -1.930 1.061 -2.522", "H 1.317 -2.470 4.131", "H -4.307 -0.260 -0.362", "H -3.437 -1.526 -0.211", "H 1.405 2.809 1.773", "H 1.993 1.397 1.482", "H -2.378 0.290 1.076", "H -1.154 1.162 0.754"], "saddle 2": ["C 1.774 -1.416 2.660", "Si 0.830 -0.667 1.245", "O -0.583 0.131 1.533", "O 1.152 -1.178 -0.334", "O -0.377 -2.302 1.301", "O -2.599 -2.108 -0.067", "O -2.014 0.765 -3.708", "P -1.461 0.594 -2.213", "O -0.462 -0.636 -2.380", "O -2.638 0.239 -1.360", "O -0.686 1.835 -1.812", "O 1.858 0.782 0.981", "O 1.735 2.019 -1.100", "O -1.006 2.707 0.773", "H 1.098 -1.648 3.496", "H 2.570 -0.750 3.024", "H 2.241 -2.363 2.343", "H -0.630 1.095 1.322", "H 1.958 -0.796 -0.716", "H 0.045 -3.124 1.002", "H -3.371 -2.122 0.519", "H -1.237 -2.218 0.774", "H -1.359 1.098 -4.344", "H 0.098 -0.849 -1.579", "H -2.640 -1.232 -0.540", "H 1.805 1.455 -0.110", "H 2.023 1.358 1.743", "H 2.336 1.601 -1.740", "H 0.772 1.908 -1.457", "H -0.950 2.489 -0.188", "H -0.284 3.334 0.930"], "the products' complex": ["C 3.716 -1.421 -0.743", "Si 2.123 -0.542 -0.485", "O 1.961 -0.151 1.095", "O 2.040 0.924 -1.288", "O -1.767 -0.831 1.937", "O -1.217 -0.302 -2.138", "O 0.438 2.830 -0.320", "P -0.812 2.236 0.460", "O -1.398 3.527 1.195", "O -0.326 1.220 1.478", "O -1.884 1.766 -0.483", "O 0.874 -1.474 -1.021", "O -3.681 -0.046 0.420", "O -0.607 -2.825 0.830", "H 3.711 -2.392 -0.221", "H 4.560 -0.826 -0.358", "H 3.884 -1.610 -1.815", "H 1.148 0.365 1.332", "H 2.032 0.926 -2.258", "H -2.602 -0.616 1.383", "H -1.463 0.478 -1.580", "H -1.158 -0.012 1.790", "H 1.052 2.143 -0.710", "H -0.833 3.881 1.903", "H -1.002 0.066 -3.008", "H -0.028 -3.303 1.444", "H 0.093 -1.022 -1.462", "H -4.414 0.376 0.895", "H -3.131 0.698 0.058", "H -1.301 -1.646 1.513", "H -0.005 -2.418 0.157"], "saddle 3": ["C 1.899 -1.064 2.316", "Si 1.067 -0.169 0.917", "O 0.252 1.222 1.272", "O 0.698 -0.915 -0.553", "O -0.670 -1.177 1.536", "O -2.951 0.160 0.978", "O -2.498 1.886 -2.996", "P -1.311 1.493 -2.001", "O -1.317 -0.099 -2.087", "O -1.610 1.928 -0.589", "O -0.060 2.061 -2.625", "O 2.510 0.581 0.187", "O -0.845 -3.704 0.538", "O 2.124 2.375 -1.470", "H 1.818 -2.152 2.160", "H 1.398 -0.834 3.268", "H 2.965 -0.810 2.405", "H -0.432 1.533 0.630", "H 1.425 -0.859 -1.193", "H -0.743 -2.101 1.187", "H -2.567 0.832 0.361", "H -1.528 -0.723 1.313", "H -3.386 1.657 -2.673", "H -0.619 -0.505 -1.497", "H -3.577 -0.350 0.441", "H 2.297 1.598 -0.735", "H 3.188 0.875 0.814", "H -0.170 -3.802 -0.153", "H -0.633 -4.396 1.184", "H 1.183 2.234 -1.933", "H 2.093 3.226 -1.000"]}, "run_times": ["search by a learned potential (OrbMol-v2) plus a model of solvation (31 atoms): 798 s on 32 vCPUs (AMD EPYC).", "convergence of saddles, with the descents to their ends, by B3LYP-D4 in C-PCM water, in PySCF, 8 runs (31 atoms): 498 to 1,647 s each on 16 vCPUs (AMD EPYC, Intel Xeon).", "relaxation of the lowest candidates by B3LYP-D4 in C-PCM water, in PySCF, 3 runs (31 atoms): 522 to 615 s each on 16 vCPUs (AMD EPYC, Intel Xeon).", "vibrations by B3LYP-D4 in C-PCM water, in PySCF, 6 runs (31 atoms): 669 to 2,606 s each on 32 vCPUs (AMD EPYC, Intel Xeon).", "def2-TZVPD single points in PySCF, in four functionals in SMD water, and in ωB97M-V also in C-PCM and a vacuum, 12 runs (31 atoms): 852 to 1,224 s each on 8 vCPUs (AMD EPYC, Intel Xeon).", "search by a learned potential (OrbMol-v2) plus a model of solvation, 2 runs (11 to 20 atoms): 84 to 636 s each on 16 vCPUs (AMD EPYC, Intel Xeon).", "relaxation of the lowest candidates by B3LYP-D4 in C-PCM water, in PySCF, 2 runs (3 to 11 atoms): 17 to 64 s each on 4 vCPUs (AMD EPYC).", "vibrations by B3LYP-D4 in C-PCM water, in PySCF, 2 runs (3 to 11 atoms): 7 to 157 s each on 4 vCPUs (AMD EPYC).", "relaxation of the lowest candidates by B3LYP-D4 in C-PCM water, in PySCF (20 atoms): 182 s on 8 vCPUs (AMD EPYC).", "vibrations by B3LYP-D4 in C-PCM water, in PySCF (20 atoms): 343 s on 16 vCPUs (AMD EPYC).", "search by a learned potential (OrbMol-v2) plus a model of solvation (3 atoms): 10 s on 4 vCPUs (AMD EPYC).", "def2-TZVPD single points in PySCF, in four functionals in SMD water, and in ωB97M-V also in C-PCM and a vacuum, 3 runs (3 to 20 atoms): 18 to 464 s each on 4 vCPUs (AMD EPYC, Intel Xeon)."]}